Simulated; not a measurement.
{"reaction": "MoH2Cp2 + Si(CH3)(OSiH3)3 → MoH(CH3)Cp2 + SiH(OSiH3)3", "site": "Si(CH3)(OSiH3)3 stands for a methyl. The surface is a low-k SiOCH.", "what": "Exchange. It breaks Mo–H and Si–C, and makes Mo–C and Si–H.", "abbreviations": {"Cp": "cyclopentadienyl, C5H5"}, "about": "In area-selective deposition, unwanted growth often starts at a few sites or flaws of the surface that should stay bare. This is one first reaction at such a site, of a precursor, a fragment of one, an inhibitor, a co-reactant or a by-product. The second reactant is a small molecule that stands for one site of a surface, and its other groups only cap the bonds that would go on into the solid. It's free in the gas, so it lacks the solid's stiffness, crowding and neighbouring sites, and a cap that bends round and binds can set a value or a trend. Each molecule is taken as a monomer, though some dimerise, as many of Al's do. The entropies and rates are those of two free molecules, so they don't give a chance of sticking to a surface. The reaction was listed by rule, so the same pair may react faster in another way, and its molecules may never have been made. A complex may be held by a cap, and needn't be the lowest. Formulas show which atoms were joined at the start, and no multiple bonds.", "method": {"program": "PySCF 2.15.1, in Gaussian basis sets with density fitting. Elements beyond Kr have scalar-relativistic core potentials, and lighter ones no relativity.", "search": "The learned potential OrbMol-v2 searched each molecule's shapes, conformers and spins. It sought the path from random guesses with the bonds half made, and by drawing the free molecules together, and followed each saddle down on both sides. Isomers of one complex are taken to interconvert freely.", "structures": "The lowest few forms of each molecule and the lowest path's saddles were relaxed in ωB97X-D3(BJ), in def2-TZVP with def2-SVP on C and H. So were that path's intermediates, and the reactants' complex and the deepest one where the potential binds them by over 34 kJ/mol, in one whole spin. That functional also gave the harmonic vibrations (by finite differences), the dipoles, the Mayer bond orders and the Hirshfeld charges, whose free atoms are spherical, spin-restricted Hartree–Fock ones.", "energies": "Single points on those structures in def2-TZVPD, with no counterpoise correction. ωB97M-V is the main method, and each molecule has the spin that is lowest in it. Open shells are unrestricted, and so is a singlet saddle, pair's complex or molecule with a partly filled d shell, where ωB97X-D3(BJ) finds that lower. Those states were tested for stability only in that functional, from which the others start. The d⁰ molecules of Cr, Ru and Os were tested too, unless a doubt says otherwise, but are taken as open shells only where all four functionals prefer that by 8 kJ/mol or more, since exact exchange favours it. Other singlet molecules are restricted and untested. r²SCAN has no exact exchange, and usually puts barriers too low. Spin–orbit coupling is left out, but for the levels of free O, OH and halogen atoms, which are from separate first-order PBE0 runs in our DFT code.", "thermal_terms": "Ideal gases at 1 bar, of rigid rotors with unscaled harmonic vibrations, each in one conformer. The entropy of modes under about 100 cm⁻¹ is damped by Grimme's formula. All the methods share these terms."}, "known_errors": ["Against measurements on small molecules, ωB97M-V missed three of our five marks. Its reaction enthalpies are off by 7 kJ/mol on average (8%) in 27 cases with no transition metal, which passed, and by 20 (24%) in 14 with one, which missed. Its 16 rates of abstraction are off threefold on average, which passed. Its 12 other rates are off twentyfold, and their changes between like cases by 106%, which missed. The worst are its only two of transition metals: Ti(NMe2)4 with NH3 is ten million times too slow, for no known reason, and Fe(CO)4 with H2, which changes spin, 20,000 times too fast. Its 20 activation energies are off by 7 kJ/mol (42%), which missed. In that order CCSD(T), which lacks that Ti case, is off by 6%, 16%, elevenfold, eightfold and 21%. Four more cases have no calculated rate. Nearly all the rates are of silanes and germanes, and none is of Mo, W, Ru, Rh or Ir, nor of an exchange between centres, a silylation, an addition to an oxo or a transfer of O.", "In 47 random cases with a rate, most of them small, a separate search from other random starts gave one over ten times higher in 1 (2%), by 300,000 times, and over ten times lower in 2.", "DFT refines only the potential's lowest saddle for a stage, unless that fails. ", "No site's model was checked against a measurement on a surface. So a small difference between two sites may be chance."], "molecules": {"MoH2Cp2": {"spin": "singlet", "reacting_bonds": ["Mo–H 1.67 Å, order 0.84"], "charges_e": ["Mo +0.35"], "dipole_D": 1.38, "symmetry_number": 2}, "Si(CH3)(OSiH3)3": {"spin": "singlet", "reacting_bonds": ["Si–C 1.84 Å, order 1.22"], "charges_e": ["Si +0.57"], "dipole_D": 0.15, "symmetry_number": 3}, "MoH(CH3)Cp2": {"spin": "singlet", "reacting_bonds": ["Mo–C 2.23 Å, order 0.96"], "charges_e": ["Mo +0.42"], "dipole_D": 1.85, "symmetry_number": 1}, "SiH(OSiH3)3": {"spin": "singlet", "reacting_bonds": ["Si–H 1.47 Å, order 0.97"], "charges_e": ["Si +0.56"], "dipole_D": 0.9, "symmetry_number": 3}}, "reaction_enthalpy_at_298_K_kJ_mol": {"ωB97M-V": 98.8, "PW6B95-D3(BJ)": 94.2, "PBE0-D3(BJ)": 100.8, "r²SCAN-D4": 98.8, "range": "6.6 kJ/mol, 7% of their mean size", "signs": "agree"}, "of_which_zero_point_kJ_mol": 3.5, "reaction_entropy_at_298_K_J_mol_K": 1.4, "ωB97M-V_reaction_free_energy_at_1_bar_kJ_mol": {"100 °C": 98.4, "200 °C": 98.6, "300 °C": 98.7, "400 °C": 99.0}, "paths": [{"whole_spin": "singlet", "tries": 224, "path": "The lowest found, which DFT didn't confirm whole, so it has no rate. A lower one may exist.", "stages": [{"no_saddle_in_DFT": "The potential has one between the reactants' complex and the products' complex. Its run crashed, or ran out of time or memory."}], "lowest_complexes_found": [{"what": "the reactants' complex", "enthalpy_over_the_free_reactants_at_298_K_kJ_mol": {"ωB97M-V": -29.7, "PW6B95-D3(BJ)": -30.7, "PBE0-D3(BJ)": -29.5, "r²SCAN-D4": -24.2, "range": "6.5 kJ/mol, 23% of their mean size", "signs": "agree"}, "entropy_at_298_K_J_mol_K": -176.7, "parting": ["Mo–H 1.66 Å, order 0.80", "Si–C 1.84 Å, order 1.22"], "forming": ["Mo–C 4.26 Å, order 0.00", "Si–H 3.02 Å, order 0.03"], "charge_on_the_first_reactants_atoms_e": 0.07}]}], "doubts": ["Some of these results are doubtful; see the notes after them."], "notes_on_the_results": {"doubts": ["On the potential the singlet saddle's descent towards the products stops in a strained form, about 172 kJ/mol over them. The way between the two wasn't sought, so the barrier may be higher."]}, "run_times": ["search over shapes, conformers and spins, with the learned potential OrbMol-v2, 3 runs (17 to 23 atoms): 73 to 127 s each on 4 vCPUs (AMD EPYC, Intel Xeon).", "ωB97X-D3(BJ) relaxations and vibrations, and single points in four functionals, in PySCF, 3 runs (17 to 26 atoms): 1,118 to 4,041 s each on 8 vCPUs (AMD EPYC).", "ωB97X-D3(BJ) relaxations and vibrations, and single points in four functionals, in PySCF (20 atoms): 697 s on 16 vCPUs (AMD EPYC).", "search over shapes, conformers and spins, with the learned potential OrbMol-v2 (26 atoms): 230 s on 16 vCPUs (AMD EPYC).", "search for a reaction's path, with the learned potential OrbMol-v2 (43 atoms): 3,660 s on 16 vCPUs (AMD EPYC).", "a saddle search in PySCF, with no result as it passed its time limit: 60,004 s on 32 vCPUs (AMD EPYC).", "a saddle search in PySCF, with no result as it passed its time limit: 60,004 s on 60 vCPUs (Intel Xeon).", "ωB97X-D3(BJ) relaxation of a complex, its vibrations, and single points in four functionals, in PySCF (43 atoms): 17,086 s on 32 vCPUs (Intel Xeon).", "search for a reaction's path, with the learned potential OrbMol-v2 (43 atoms): 3,718 s on 32 vCPUs (AMD EPYC)."]}